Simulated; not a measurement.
{"series": "added HF, on fluorinated MgO(111), with 13.1 bridging F per nm²", "what_changes": "the coverage", "about": "These values are gathered from the members' own records, and the series may have further members that aren't given here. A pair of members is compared in the methods that have both. The methods disagree on it if two put it in opposite orders, each by more than any stated margin, and it's otherwise too close to tell if one is within that margin. Signs are counted likewise. A percentage is null where the mean size is within the margin. Agreement between methods doesn't show that they're right.", "quantities": [{"quantity": "the mean energy of HF(g) → HF(surface, split or whole), in eV", "methods_and_checks": ["r²SCAN+rVV10, on the lowest structures that a search on learned potentials and DFT's relaxations found. A mean or a change counts from the starting surface. RPBE, rev-vdW-DF2 and HSE06 are single points on the r²SCAN+rVV10 structures and lattice, and of those only rev-vdW-DF2 has dispersion. The cell keeps the untreated lattice, so a modified layer can be strained. Energies have no zero-point, thermal or spin–orbit terms, and none is a barrier. These values haven't been checked against measurements."], "members": [{"member": "1.1 per nm², or 1/12 for each (1×1) cell of the unreconstructed face", "note": "The added atoms lie on the surface, and break none of its back bonds. Still whole: 1 of the 1 HF.", "r²SCAN+rVV10": -0.16, "RPBE": -0.02, "rev-vdW-DF2": -0.13, "HSE06": -0.08}, {"member": "2.2 per nm², or 1/6 for each (1×1) cell of the unreconstructed face", "note": "The added atoms lie on the surface, and break none of its back bonds. Still whole: 2 of the 2 HF.", "r²SCAN+rVV10": -0.3, "RPBE": -0.06, "rev-vdW-DF2": -0.24, "HSE06": -0.17}, {"member": "4.4 per nm², or 1/3 for each (1×1) cell of the unreconstructed face", "note": "Back bonds broken in the cell: 16. Added atoms that lie beneath a neighbour, other than H on N, O or a halogen: 2. Atoms other than H, N, O, S and halogens that lie over 1.2 Å from the starting places that they best match: 4 Mg (up to 2.2 Å; 4 lifted by over 1.5 Å, and at most 2.2). Still whole: 0 of the 4 HF.", "r²SCAN+rVV10": -1.03, "RPBE": -0.99, "rev-vdW-DF2": -1.02, "HSE06": -0.95}, {"member": "6.6 per nm², or 1/2 for each (1×1) cell of the unreconstructed face", "note": "Back bonds broken in the cell: 18. Added atoms that lie beneath a neighbour, other than H on N, O or a halogen: 2. Atoms other than H, N, O, S and halogens that lie over 1.2 Å from the starting places that they best match: 4 Mg (up to 2.3 Å; 4 lifted by over 1.5 Å, and at most 2.3). Still whole: 0 of the 6 HF. Formed, and still on the surface: 2 H₂O (2 bonded to an atom of the surface).", "r²SCAN+rVV10": -1.26, "RPBE": -1.04, "rev-vdW-DF2": -1.19, "HSE06": -1.11}, {"member": "8.7 per nm², or 2/3 for each (1×1) cell of the unreconstructed face", "note": "Back bonds broken in the cell: 32. Added atoms that lie beneath a neighbour, other than H on N, O or a halogen: 6. Atoms other than H, N, O, S and halogens that lie over 1.2 Å from the starting places that they best match: 6 Mg (up to 2.3 Å; 6 lifted by over 1.5 Å, and at most 2.3). Still whole: 0 of the 8 HF. Formed, and still on the surface: 2 H₂O (2 bonded to an atom of the surface).", "r²SCAN+rVV10": -1.29, "RPBE": -1.16, "rev-vdW-DF2": -1.23, "HSE06": -1.17}], "agreement": {"margin": 0.03, "all methods": {"on_each_member's_sign": {"agree": 4, "disagree": 0, "too_close_to_tell": 1}, "on_each_pair's_order": {"agree": 9, "disagree": 0, "too_close_to_tell": 1}}, "RPBE against r²SCAN+rVV10": {"on_each_member's_sign": {"agree": 4, "disagree": 0, "too_close_to_tell": 1}, "on_each_pair's_order": {"agree": 9, "disagree": 0, "too_close_to_tell": 1}, "mean_difference": 0.154, "mean_absolute_difference_as_percent_of_the_mean_size": 19.1, "mean_absolute_difference_in_changes_between_members_as_percent_of_their_mean_size": 15.2}, "rev-vdW-DF2 against r²SCAN+rVV10": {"on_each_member's_sign": {"agree": 5, "disagree": 0}, "on_each_pair's_order": {"agree": 9, "disagree": 0, "too_close_to_tell": 1}, "mean_difference": 0.046, "mean_absolute_difference_as_percent_of_the_mean_size": 5.7, "mean_absolute_difference_in_changes_between_members_as_percent_of_their_mean_size": 4.7}, "HSE06 against r²SCAN+rVV10": {"on_each_member's_sign": {"agree": 5, "disagree": 0}, "on_each_pair's_order": {"agree": 9, "disagree": 0, "too_close_to_tell": 1}, "mean_difference": 0.112, "mean_absolute_difference_as_percent_of_the_mean_size": 13.9, "mean_absolute_difference_in_changes_between_members_as_percent_of_their_mean_size": 5.9}}}, {"quantity": "the rise of the vacuum level over the slab's inside, in eV", "methods_and_checks": [{"for": ["1.1 per nm², or 1/12 for each (1×1) cell of the unreconstructed face", "2.2 per nm², or 1/6 for each (1×1) cell of the unreconstructed face"], "about": "r²SCAN+rVV10, on the lowest structures that a search on learned potentials and DFT's relaxations found. A mean or a change counts from the starting surface. RPBE, rev-vdW-DF2 and HSE06 are single points on the r²SCAN+rVV10 structures and lattice, and of those only rev-vdW-DF2 has dispersion. The cell keeps the untreated lattice, so a modified layer can be strained. Energies have no zero-point, thermal or spin–orbit terms, and none is a barrier. These values haven't been checked against measurements."}, {"for": ["4.4 per nm², or 1/3 for each (1×1) cell of the unreconstructed face", "6.6 per nm², or 1/2 for each (1×1) cell of the unreconstructed face", "8.7 per nm², or 2/3 for each (1×1) cell of the unreconstructed face"], "about": "r²SCAN+rVV10, on the lowest structures that a search on learned potentials and DFT's relaxations found. A mean or a change counts from the starting surface. RPBE, rev-vdW-DF2 and HSE06 are single points on the r²SCAN+rVV10 structures and lattice, and of those only rev-vdW-DF2 has dispersion. The cell keeps the untreated lattice, so a modified layer can be strained. Energies have no zero-point, thermal or spin–orbit terms, and none is a barrier. These values haven't been checked against measurements. A rebuilt layer's shift of levels depends on the structure that its search ended in, which all the methods share. In 76 such layers a second search moved it by a mean 22% (0.24 eV) in r²SCAN+rVV10, and by up to 2 eV, with a change of sign. It moved 78 plain overlayers' shifts by a mean 4%, and seven of those by 0.05 to 0.5 eV."}], "members": [{"member": "1.1 per nm², or 1/12 for each (1×1) cell of the unreconstructed face", "r²SCAN+rVV10": 0.8, "RPBE": 0.79, "rev-vdW-DF2": 0.8, "HSE06": 0.81}, {"member": "2.2 per nm², or 1/6 for each (1×1) cell of the unreconstructed face", "r²SCAN+rVV10": 0.57, "RPBE": 0.57, "rev-vdW-DF2": 0.57, "HSE06": 0.58}, {"member": "4.4 per nm², or 1/3 for each (1×1) cell of the unreconstructed face", "r²SCAN+rVV10": -0.92, "RPBE": -0.86, "rev-vdW-DF2": -0.9, "HSE06": -0.95}, {"member": "6.6 per nm², or 1/2 for each (1×1) cell of the unreconstructed face", "r²SCAN+rVV10": -0.38, "RPBE": -0.35, "rev-vdW-DF2": -0.35, "HSE06": -0.4}, {"member": "8.7 per nm², or 2/3 for each (1×1) cell of the unreconstructed face", "r²SCAN+rVV10": -1.39, "RPBE": -1.32, "rev-vdW-DF2": -1.35, "HSE06": -1.45}], "agreement": {"margin": 0.03, "all methods": {"on_each_member's_sign": {"agree": 5, "disagree": 0}, "on_each_pair's_order": {"agree": 10, "disagree": 0}}, "RPBE against r²SCAN+rVV10": {"on_each_member's_sign": {"agree": 5, "disagree": 0}, "on_each_pair's_order": {"agree": 10, "disagree": 0}, "mean_difference": 0.03, "mean_absolute_difference_as_percent_of_the_mean_size": 4.2, "mean_absolute_difference_in_changes_between_members_as_percent_of_their_mean_size": 3.7}, "rev-vdW-DF2 against r²SCAN+rVV10": {"on_each_member's_sign": {"agree": 5, "disagree": 0}, "on_each_pair's_order": {"agree": 10, "disagree": 0}, "mean_difference": 0.018, "mean_absolute_difference_as_percent_of_the_mean_size": 2.2, "mean_absolute_difference_in_changes_between_members_as_percent_of_their_mean_size": 1.9}, "HSE06 against r²SCAN+rVV10": {"on_each_member's_sign": {"agree": 5, "disagree": 0}, "on_each_pair's_order": {"agree": 10, "disagree": 0}, "mean_difference": -0.018, "mean_absolute_difference_as_percent_of_the_mean_size": 3.2, "mean_absolute_difference_in_changes_between_members_as_percent_of_their_mean_size": 3.1}}}, {"quantity": "the energy to take off MgF₂(g), in eV", "methods_and_checks": ["r²SCAN+rVV10. Each value is one local removal from the lowest structure that a search found, with ligands from within 5 Å. What stays behind was only relaxed, so a value is an upper bound, and can jump by several eV between members with the atom that was within reach and how well its hole heals. All the methods share those structures, so their agreement doesn't make such a jump a trend in etching. None has been checked against a measurement. RPBE, rev-vdW-DF2 and HSE06 are single points on the r²SCAN+rVV10 structures and lattice, and of those only rev-vdW-DF2 has dispersion. The cell keeps the untreated lattice, so a modified layer can be strained. Energies have no zero-point, thermal or spin–orbit terms, and none is a barrier."], "members": [{"member": "1.1 per nm², or 1/12 for each (1×1) cell of the unreconstructed face", "note": "Bonds cut: 3 Mg–O, 4 Mg–F and 1 F–H. It had 2 of its 2 ligands, but by the net change it left 1 of those behind, and took 1 from other atoms.", "r²SCAN+rVV10": 5.64, "RPBE": 4.02, "rev-vdW-DF2": 4.9, "HSE06": 5.01}, {"member": "2.2 per nm², or 1/6 for each (1×1) cell of the unreconstructed face", "note": "Bonds cut: 3 Mg–O, 3 Mg–F and 2 F–H. It had 2 of its 2 ligands, but by the net change it left 2 of those behind, and took 2 from other atoms.", "r²SCAN+rVV10": 5.0, "RPBE": 3.69, "rev-vdW-DF2": 4.37, "HSE06": 4.52}, {"member": "4.4 per nm², or 1/3 for each (1×1) cell of the unreconstructed face", "note": "Bonds cut: 1 Mg–O and 5 Mg–F. It had 2 of its 2 ligands already.", "r²SCAN+rVV10": 5.21, "RPBE": 3.92, "rev-vdW-DF2": 4.61, "HSE06": 4.63}, {"member": "6.6 per nm², or 1/2 for each (1×1) cell of the unreconstructed face", "note": "Bonds cut: 1 Mg–O and 5 Mg–F. It had 2 of its 2 ligands already.", "r²SCAN+rVV10": 4.79, "RPBE": 3.29, "rev-vdW-DF2": 4.18, "HSE06": 4.09}, {"member": "8.7 per nm², or 2/3 for each (1×1) cell of the unreconstructed face", "note": "Bonds cut: 5 Mg–F and 1 Mg–O. It had 2 of its 2 ligands already.", "r²SCAN+rVV10": 5.17, "RPBE": 3.84, "rev-vdW-DF2": 4.6, "HSE06": 4.57}], "agreement": {"margin": 0.03, "all methods": {"on_each_member's_sign": {"agree": 5, "disagree": 0}, "on_each_pair's_order": {"agree": 9, "disagree": 0, "too_close_to_tell": 1}}, "RPBE against r²SCAN+rVV10": {"on_each_member's_sign": {"agree": 5, "disagree": 0}, "on_each_pair's_order": {"agree": 10, "disagree": 0}, "mean_difference": -1.41, "mean_absolute_difference_as_percent_of_the_mean_size": 27.3, "mean_absolute_difference_in_changes_between_members_as_percent_of_their_mean_size": 44.5}, "rev-vdW-DF2 against r²SCAN+rVV10": {"on_each_member's_sign": {"agree": 5, "disagree": 0}, "on_each_pair's_order": {"agree": 9, "disagree": 0, "too_close_to_tell": 1}, "mean_difference": -0.63, "mean_absolute_difference_as_percent_of_the_mean_size": 12.2, "mean_absolute_difference_in_changes_between_members_as_percent_of_their_mean_size": 19.4}, "HSE06 against r²SCAN+rVV10": {"on_each_member's_sign": {"agree": 5, "disagree": 0}, "on_each_pair's_order": {"agree": 10, "disagree": 0}, "mean_difference": -0.598, "mean_absolute_difference_as_percent_of_the_mean_size": 11.6, "mean_absolute_difference_in_changes_between_members_as_percent_of_their_mean_size": 25.7}}}, {"quantity": "the energy to take off H₂O(g), in eV", "methods_and_checks": ["r²SCAN+rVV10. Each value is one local removal from the lowest structure that a search found, with ligands from within 5 Å. What stays behind was only relaxed, so a value is an upper bound, and can jump by several eV between members with the atom that was within reach and how well its hole heals. All the methods share those structures, so their agreement doesn't make such a jump a trend in etching. None has been checked against a measurement. RPBE, rev-vdW-DF2 and HSE06 are single points on the r²SCAN+rVV10 structures and lattice, and of those only rev-vdW-DF2 has dispersion. The cell keeps the untreated lattice, so a modified layer can be strained. Energies have no zero-point, thermal or spin–orbit terms, and none is a barrier."], "members": [{"member": "2.2 per nm², or 1/6 for each (1×1) cell of the unreconstructed face", "note": "Bonds cut: 6 Mg–O and 2 F–H. It had none of its 2 ligands, and took 2 from other atoms. With the rest in its lowest known form it would be 0.49 eV in r²SCAN+rVV10.", "r²SCAN+rVV10": 3.93, "RPBE": 1.93, "rev-vdW-DF2": 3.25, "HSE06": 3.19}, {"member": "4.4 per nm², or 1/3 for each (1×1) cell of the unreconstructed face", "note": "Bonds cut: 2 Mg–O and 1 O–H. It had 1 of its 2 ligands, and took 1 from other atoms.", "r²SCAN+rVV10": 2.71, "RPBE": 2.11, "rev-vdW-DF2": 2.5, "HSE06": 2.4}, {"member": "6.6 per nm², or 1/2 for each (1×1) cell of the unreconstructed face", "note": "Bonds cut: 1 Mg–O. It had 2 of its 2 ligands already.", "r²SCAN+rVV10": 1.27, "RPBE": 0.68, "rev-vdW-DF2": 1.12, "HSE06": 0.98}, {"member": "8.7 per nm², or 2/3 for each (1×1) cell of the unreconstructed face", "note": "Bonds cut: 1 Mg–O. It had 2 of its 2 ligands already.", "r²SCAN+rVV10": 1.28, "RPBE": 0.65, "rev-vdW-DF2": 1.13, "HSE06": 0.94}], "agreement": {"margin": 0.03, "all methods": {"on_each_member's_sign": {"agree": 4, "disagree": 0}, "on_each_pair's_order": {"agree": 4, "disagree": 1, "too_close_to_tell": 1}}, "RPBE against r²SCAN+rVV10": {"on_each_member's_sign": {"agree": 4, "disagree": 0}, "on_each_pair's_order": {"agree": 4, "disagree": 1, "too_close_to_tell": 1}, "mean_difference": -0.955, "mean_absolute_difference_as_percent_of_the_mean_size": 41.6, "mean_absolute_difference_in_changes_between_members_as_percent_of_their_mean_size": 45.3}, "rev-vdW-DF2 against r²SCAN+rVV10": {"on_each_member's_sign": {"agree": 4, "disagree": 0}, "on_each_pair's_order": {"agree": 5, "disagree": 0, "too_close_to_tell": 1}, "mean_difference": -0.298, "mean_absolute_difference_as_percent_of_the_mean_size": 12.9, "mean_absolute_difference_in_changes_between_members_as_percent_of_their_mean_size": 17.5}, "HSE06 against r²SCAN+rVV10": {"on_each_member's_sign": {"agree": 4, "disagree": 0}, "on_each_pair's_order": {"agree": 5, "disagree": 0, "too_close_to_tell": 1}, "mean_difference": -0.42, "mean_absolute_difference_as_percent_of_the_mean_size": 18.3, "mean_absolute_difference_in_changes_between_members_as_percent_of_their_mean_size": 14.7}}}]}